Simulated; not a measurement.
{"property": "energy of slip along a plane", "host": "Ge", "host_structure": "diamond-cubic", "slip": "slip by 1/2[1 1 0] on (0 0 1)", "series": ["The slip by 1/2[1 1 0] on (0 0 1) in diamond-cubic crystals", "Slip in diamond-cubic Ge"], "definition": "It's the generalised stacking-fault energy: the excess over the perfect crystal, for each unit of area, as the crystal above a plane slips on that below. Its highest value is the unstable fault energy, and isn't a dislocation's Peierls barrier. On the straight path the atoms and the cell relax only along the normal. Its second half mirrors its first. No atom relaxes along the vector, and the plane keeps its smallest cell, so a lower route may exist. Where the plane has unlike gaps between its layers of atoms, the curve is for one of them, which the structure shows.", "method": "r²SCAN, with plane waves and PAW, in a leaning periodic cell of 16 atoms with no vacuum, and one slip plane in its 23 Å. The learned potential PET-MAD mapped 165 shifts, up to 1.4 Å to either side of the straight path. It found no route over 4% lower, and r²SCAN's top fell by under 2% when it was shaken and freed sideways. The plane waves faded out smoothly about a cutoff of 360 eV, with Gaussian smearing of 0.05 eV, and energies are taken to zero width. It was relaxed on 7×7×1 (generalised) k-points, and its energy is on 12×12×1. The DFT code's search for lower electronic states ran on each final structure, and included magnetic ones. HSE06, PBEsol and LDA repeated the highest points as single points on r²SCAN's structures, at 300, 300 and 300 eV. The structures were scaled by 1.000 for PBEsol and 0.991 for LDA, which brings the pure host to that functional's own volume. HSE06 took the coarser mesh, and its energies add r²SCAN's change from that to the finer one. There is no spin–orbit coupling, and no vibration or temperature. Neighbours are listed out to 3.00 Å, or to 1.22 times the nearest one's distance if that is more.", "known_errors": "The energy of slip hasn't been checked against measurements. Cells half as long again moved six curves' tops by 0.3% on average. A search on a wider grid, with about four times the points, found no lower unbroken path for any of 20 curves drawn at random.", "doubts": ["Some of these results are doubtful; see the notes after them."], "geometry_r2SCAN": {"vector_in_the_printed_cells_ang": [0.0, 4.014, 0.0], "its_length_ang": 4.014, "gap_between_the_atomic_planes_ang": 1.419}, "straight_path": {"highest_energy_mJ_per_m2": {"r2SCAN": 2133, "HSE06": 2178, "PBEsol": 1683, "LDA": 1758}, "agreement": "The methods agree on the sign. They span 495, or 26% of their mean size.", "its_share_of_the_vector": 0.5, "steepest_slope_r2SCAN_GPa": 19.1, "curve_r2SCAN": {"share_of_the_vector": [0.071, 0.143, 0.214, 0.286, 0.357, 0.429, 0.5], "energy_mJ_per_m2": [72.6, 291, 651, 1124, 1641, 1997, 2133], "restoring_stress_GPa": [5.07, 10.14, 14.72, 18.13, 14.82, 9.38, -0.04], "expansion_along_the_normal_ang": [0.0, 0.0, 0.02, 0.05, 0.22, 0.27, 0.41], "gap_on_the_mesh_eV": [0.55, 0.27, 0.0, 0.0, 0.0, 0.0, 0.0], "shortest_distance_across_the_plane_ang": ["Ge–Ge 2.47", "Ge–Ge 2.49", "Ge–Ge 2.54", "Ge–Ge 2.60", "Ge–Ge 2.76", "Ge–Ge 2.90", "Ge–Ge 3.14"]}, "at_the_highest_point_r2SCAN": {"on_the_coarser_mesh_mJ_per_m2": 2107, "nearest_inequivalent_atoms": [{"element": "Ge", "height_ang": -5.15, "neighbours_ang": "4 Ge at 2.463", "bader_charge_e": 0.0}, {"element": "Ge", "height_ang": -3.73, "neighbours_ang": "2 Ge at 2.464, 2 Ge at 2.477", "bader_charge_e": -0.02}, {"element": "Ge", "height_ang": -2.27, "neighbours_ang": "2 Ge at 2.477, 2 Ge at 2.571", "bader_charge_e": 0.0}, {"element": "Ge", "height_ang": -0.67, "neighbours_ang": "2 Ge at 2.571, 4 Ge at 3.136", "bader_charge_e": 0.02}], "cell_ang": [[4.014, 0.0, 0.0], [0.0, 4.014, 0.0], [0.0, -2.007, 23.114]], "atoms_ang": ["Ge 2.007 2.007 0.505", "Ge 2.007 0.000 1.928", "Ge 0.000 0.000 3.347", "Ge 0.000 2.007 4.773", "Ge 2.007 2.007 6.199", "Ge 2.007 0.000 7.628", "Ge 0.000 0.000 9.079", "Ge 0.000 2.007 10.687", "Ge 2.007 0.000 12.020", "Ge 2.007 2.007 13.628", "Ge 0.000 2.007 15.079", "Ge 0.000 0.000 16.508", "Ge 2.007 0.000 17.933", "Ge 2.007 2.007 19.360", "Ge 0.000 2.007 20.779", "Ge 0.000 0.000 22.202"]}}, "perfect_crystal_r2SCAN": {"space_group": "Fd-3m (227)", "unstrained_cell_to_which_the_indices_refer": {"a_ang": 5.677, "b_ang": 5.677, "c_ang": 5.677, "alpha": 90.0, "beta": 90.0, "gamma": 90.0}, "bulk_modulus_at_fixed_shape_and_sites_GPa": 72, "unstrained_gap_eV": 0.36, "atoms": [{"element": "Ge", "neighbours_ang": "4 Ge at 2.458", "bader_charge_e": 0.0}]}, "notes_on_the_results": {"doubts": ["In HSE06 the DFT code warned of gap_may_close. That is a numerical caution on a cell with little or no gap, and not a finding."]}, "run_times": ["r²SCAN relaxation of the perfect crystal, in the DFT code (2 atoms): 8 s on 8 vCPUs (AMD EPYC).", "a search of paths of slip on the learned potential PET-MAD (10 atoms): 19 s on 16 vCPUs (AMD EPYC).", "r²SCAN single points of the perfect crystal, in the DFT code (16 atoms): 19 s on 8 vCPUs (AMD EPYC).", "r²SCAN relaxations and single points along a slip, in the DFT code, 2 runs (16 atoms): 57 to 207 s each on 16 vCPUs (AMD EPYC).", "HSE06 single points on r²SCAN's structures, in the DFT code (16 atoms): 14 s on one H200.", "PBEsol search for the perfect crystal's volume, in the DFT code (2 atoms): 3 s on 8 vCPUs (AMD EPYC).", "PBEsol single points on r²SCAN's structures, in the DFT code (16 atoms): 30 s on 16 vCPUs (AMD EPYC).", "LDA search for the perfect crystal's volume, in the DFT code (2 atoms): 4 s on 8 vCPUs (AMD EPYC).", "LDA single points on r²SCAN's structures, in the DFT code (16 atoms): 29 s on 16 vCPUs (AMD EPYC)."]}